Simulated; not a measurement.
{"property": "segregation of a dopant, solute or vacancy to a planar fault", "host": "W", "host_structure": "bcc", "fault": "coherent twin boundary on (1 1 2)", "guest": "Bi on a site of W", "series": ["Guests on sites of W at the coherent twin boundary on (1 1 2) in bcc W"], "definition": "A segregation energy is that of the cell with the guest at a site, less that with it at the reference, 9.1 Å from the fault's middle. A negative one means that the fault binds the guest. The crystal is mirrored across the boundary.", "method": "r²SCAN, with plane waves and PAW, in a fixed periodic cell of 168 sites, in which the faults lie 18 Å apart and the guest 9.0 Å from its images. The learned potential PET-MAD, which knows no charge, relaxed 15 starts, with the guest or its neighbours pushed off each site. r²SCAN relaxed every atom, from each ideal site, keeping each start's symmetry, with each grain's centre held sideways, and also the joint centre of the two twin planes. The plane waves faded out smoothly about a cutoff of 330 eV, with Gaussian smearing of 0.2 eV, and energies are taken to zero width. It was relaxed on 4×4×1 k-points, and its energy is on 7×7×2. The DFT code's search for lower electronic states ran on each final structure, on the coarser mesh, and included magnetic ones. PBEsol and RPBE repeated the main sites as single points on r²SCAN's structures, at 330 and 330 eV. The structures were scaled by 0.995 for PBEsol and 1.009 for RPBE, which brings the pure host to that functional's own volume. There is no spin–orbit coupling, and no vibration or temperature. Neighbours are listed out to 3.35 Å, or to 1.22 times the nearest one's distance if that is more.", "known_errors": "These segregation energies haven't been checked against measurements. Wider or longer cells, or denser k-meshes, moved the energies of ten substitutional solutes in nonmagnetic elemental metals by 0.005 eV (5%) on average, and at most by 0.02. Larger cells weren't tried in compounds. A search with three times the starts and no symmetry changed one of 13 cases drawn at random, none of them an interstitial, by over 0.01 eV. That was Ni in TiN, by 0.06, which can leave its site in several directions. A metal's expansion is an estimate, corrected by the finer mesh's stress and a guessed stiffness, and can differ by 0.05 Å from its relaxed structure's.", "segregation_energy_on_the_site_nearest_the_fault's_middle_eV": {"r2SCAN": -0.457, "PBEsol": -0.431, "RPBE": -0.427}, "agreement": "The methods agree on the sign. They span 0.03, or 7% of their mean size.", "lowest_site_near_the_fault": {"height_ang": -1.37, "segregation_energy_eV": {"r2SCAN": -0.647, "PBEsol": -0.591, "RPBE": -0.596}}, "sites": [{"height_ang": 0.0, "segregation_energy_eV": {"r2SCAN": -0.457, "PBEsol": -0.431, "RPBE": -0.427}, "r2SCAN": {"without_the_guest": {"neighbours_ang": "2 W at 2.744, 6 W at 2.787, 4 W at 3.190, 2 W at 3.215", "bader_charge_e": 0.02}, "neighbours_ang": "3 W at 2.834, 5 W at 2.869, 4 W at 3.183, 2 W at 3.282", "move_off_the_site_ang": 0.04, "bader_charge_e": -0.24, "segregation_on_the_coarser_mesh_eV": -0.464}}, {"height_ang": -1.37, "segregation_energy_eV": {"r2SCAN": -0.647, "PBEsol": -0.591, "RPBE": -0.596}, "r2SCAN": {"without_the_guest": {"neighbours_ang": "1 W at 2.721, 2 W at 2.729, 3 W at 2.743, 2 W at 2.788, 1 W at 3.154, 2 W at 3.161, 2 W at 3.190", "bader_charge_e": -0.02}, "neighbours_ang": "1 W at 2.765, 2 W at 2.819, 1 W at 2.830, 1 W at 2.847, 2 W at 2.872, 1 W at 2.877, 2 W at 3.184, 3 W at 3.190", "move_off_the_site_ang": 0.06, "bader_charge_e": -0.26, "segregation_on_the_coarser_mesh_eV": -0.655}}, {"height_ang": -2.63, "segregation_energy_eV": {"r2SCAN": -0.035}, "r2SCAN": {"without_the_guest": {"neighbours_ang": "2 W at 2.729, 3 W at 2.743, 2 W at 2.752, 1 W at 2.785, 4 W at 3.163, 1 W at 3.172, 1 W at 3.215", "bader_charge_e": 0.0}, "neighbours_ang": "2 W at 2.813, 2 W at 2.825, 3 W at 2.845, 1 W at 2.854, 2 W at 3.157, 2 W at 3.182, 1 W at 3.205, 1 W at 3.262", "move_off_the_site_ang": 0.02, "bader_charge_e": -0.25, "segregation_on_the_coarser_mesh_eV": -0.039}}, {"height_ang": -7.81, "segregation_energy_eV": {"r2SCAN": 0.013}, "r2SCAN": {"without_the_guest": {"neighbours_ang": "7 W at 2.745, 1 W at 2.749, 6 W at 3.170", "bader_charge_e": 0.0}, "neighbours_ang": "4 W at 2.827, 2 W at 2.830, 2 W at 2.836, 4 W at 3.180, 2 W at 3.189", "move_off_the_site_ang": 0.0, "bader_charge_e": -0.24, "segregation_on_the_coarser_mesh_eV": 0.021}}, {"height_ang": -9.11, "role": "the reference", "stands_at_eV": 0.0, "r2SCAN": {"without_the_guest": {"neighbours_ang": "8 W at 2.745, 6 W at 3.169", "bader_charge_e": 0.0}, "neighbours_ang": "2 W at 2.825, 6 W at 2.831, 4 W at 3.180, 2 W at 3.189", "move_off_the_site_ang": 0.0, "bader_charge_e": -0.24}}], "relaxation_volume_at_the_reference_from_the_cell's_pressure_r2SCAN_ang3": 6.3, "clean_fault_r2SCAN": {"energy_mJ_per_m2": 827, "expansion_along_the_normal_ang": 0.09, "volume_for_each_site_ang3": 16.0}, "perfect_crystal_r2SCAN": {"space_group": "Im-3m (229)", "unstrained_cell_to_which_the_indices_refer": {"a_ang": 3.169, "b_ang": 3.169, "c_ang": 3.169, "alpha": 90.0, "beta": 90.0, "gamma": 90.0}, "bulk_modulus_at_fixed_shape_and_sites_GPa": 319}, "structures_r2SCAN": {"about": "The atoms are those nearest the guest, in Å from it, with z along the fault's normal.", "cell_ang": [[0.0, -8.963, 0.0], [8.233, 4.482, 0.0], [0.0, 0.0, 36.425]], "at_a_height_of_0.0_ang": ["Bi 0.000 0.000 0.000", "W -2.832 0.000 0.000", "W -0.861 0.000 -2.701", "W -0.861 0.000 2.701", "W 1.000 -2.288 -1.411", "W 1.000 -2.288 1.411", "W 1.000 2.288 -1.411", "W 1.000 2.288 1.411", "W 2.872 0.000 0.000", "W -1.784 2.247 -1.379", "W -1.784 2.247 1.379", "W -1.784 -2.247 -1.379", "W -1.784 -2.247 1.379", "W 1.898 0.000 -2.677", "W 1.898 0.000 2.677", "W -3.613 0.000 -2.650", "W -3.613 0.000 2.650", "W 0.036 4.482 0.000", "W 3.723 -2.234 -1.380", "W 3.723 -2.234 1.380", "W 3.723 2.234 -1.380", "W 3.723 2.234 1.380", "W 0.067 -2.249 -3.962", "W 0.067 -2.249 3.962", "W 0.067 2.249 -3.962", "W 0.067 2.249 3.962"], "at_the_reference": ["Bi 0.000 0.000 0.000", "W 2.825 0.000 -0.002", "W -2.825 0.000 0.002", "W -0.943 2.309 1.338", "W 0.943 2.309 -1.338", "W -0.943 -2.309 1.338", "W 0.943 -2.309 -1.338", "W -0.940 0.000 -2.674", "W 0.940 0.000 2.674", "W -1.838 2.243 -1.305", "W 1.838 2.243 1.305", "W -1.838 -2.243 -1.305", "W 1.838 -2.243 1.305", "W -1.833 0.000 2.609", "W 1.833 0.000 -2.609", "W 0.000 -4.482 0.000", "W -3.660 -2.241 1.309", "W 3.660 2.241 -1.309", "W -3.660 2.241 1.309", "W 3.660 -2.241 -1.309", "W 3.674 0.000 2.607", "W -3.674 0.000 -2.607", "W 0.002 2.249 3.909", "W -0.002 2.249 -3.909", "W 0.002 -2.249 3.909", "W -0.002 -2.249 -3.909"]}, "run_times": ["r²SCAN relaxation of the perfect crystal, in the DFT code (1 atoms): 11 s on 8 vCPUs (AMD EPYC).", "a search of a boundary's structures on the learned potential PET-MAD (28 atoms): 39 s on 16 vCPUs (Intel Xeon).", "r²SCAN relaxation of a fault, with single points of it and of the perfect crystal, in the DFT code (28 atoms): 978 s on 16 vCPUs (AMD EPYC).", "a search of a guest's sites and forms on the learned potential PET-MAD (168 atoms): 103 s on 16 vCPUs (AMD EPYC).", "r²SCAN runs of the wide cell without a guest, in the DFT code, 2 runs (168 atoms): 183 to 742 s each on 16 vCPUs (AMD EPYC, AMD EPYC 9755).", "r²SCAN relaxation and single point of a guest at one site, in the DFT code, 5 runs (168 atoms): 1,460 to 3,777 s each on 32 vCPUs (AMD EPYC, AMD EPYC 9755, Intel Xeon).", "PBEsol search for the perfect crystal's volume, in the DFT code (1 atoms): 5 s on 8 vCPUs (AMD EPYC).", "PBEsol single points on r²SCAN's structures, in the DFT code, 3 runs (168 atoms): 1,295 to 2,398 s each on 16 vCPUs (Intel Xeon).", "RPBE search for the perfect crystal's volume, in the DFT code (1 atoms): 5 s on 8 vCPUs (AMD EPYC).", "RPBE single points on r²SCAN's structures, in the DFT code, 3 runs (168 atoms): 954 to 1,953 s each on 16 vCPUs (AMD EPYC, Intel Xeon 6975P-C)."]}